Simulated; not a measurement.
{"material": "amorphous Al₇₄Si₂₆ oxide", "family": "silicate, aluminate and oxynitride glasses", "design": {"Al": 74, "Mg": 0, "Sr": 0, "La": 0, "Y": 0, "Sc": 0, "Ta": 0, "Ti": 0, "nitrogen": 0}, "nominal_atomic_percent": {"Al": 28.14, "Si": 9.89, "O": 61.98}, "method": "One small cell of this glass, which a learned potential quenched from the melt. r²SCAN in the DFT code relaxed the atoms without spin, in a cell whose volume the potential had set, and HSE06 was run on the result. A gap lies between a cell's highest filled and lowest empty levels at Γ, so tail and defect states count. The formation energy is from the elements' crystals and O₂ and N₂ molecules, with no correction. The quench is many orders of magnitude faster than any real melt's, and the glass has no hydrogen or pores, so a deposited film may be denser or lighter. This composition may crystallise or unmix when it is really melted.", "check_against_measurements": "None of these values has been checked against measurements.", "atoms_in_the_cell": {"Al": 22, "O": 49, "Si": 8}, "shows_crystalline_order": false, "formation_energy_ev_per_atom": -3.034, "r2scan_gap_ev": 4.061, "hse06_gap_ev": 5.147, "relaxation": {"converged": true, "steps": 5, "energy_change_ev": -0.073, "largest_force_left_ev_per_angstrom": 0.055}, "structure_from_the_learned_potential": {"cubic_cell_side_angstrom": 9.912, "positions_angstrom": {"Al": [[6.431, 3.324, 3.715], [4.097, 0.426, 1.37], [2.522, 2.634, 1.38], [3.958, 5.054, 2.88], [6.806, 4.913, 6.324], [3.732, 0.632, 8.445], [8.706, 0.515, 5.877], [1.453, 5.068, 3.426], [3.708, 5.877, 5.977], [1.394, 8.829, 6.534], [9.24, 6.549, 8.258], [8.67, 5.155, 3.676], [7.094, 1.577, 1.291], [8.951, 8.794, 1.055], [9.433, 2.268, 2.909], [0.959, 1.874, 5.662], [7.463, 6.622, 0.918], [1.513, 8.399, 9.085], [5.641, 1.966, 6.561], [7.534, 2.305, 8.408], [3.858, 1.396, 4.201], [0.061, 1.251, 0.284]], "O": [[8.915, 7.154, 9.9], [9.482, 1.476, 4.509], [3.321, 4.975, 7.441], [4.229, 9.629, 4.443], [9.639, 4.916, 8.479], [2.417, 9.443, 7.973], [4.239, 3.962, 9.871], [4.185, 2.368, 7.778], [0.803, 2.181, 1.56], [0.418, 0.46, 6.623], [7.135, 0.79, 9.355], [7.663, 2.594, 2.716], [1.905, 3.362, 8.925], [0.046, 3.949, 3.341], [2.323, 7.239, 0.133], [5.324, 5.412, 5.68], [8.344, 8.742, 5.905], [7.858, 5.879, 2.389], [2.52, 4.257, 2.172], [7.502, 4.358, 4.75], [0.607, 7.652, 7.701], [6.778, 3.038, 0.195], [1.18, 8.515, 4.834], [6.838, 8.38, 8.162], [3.121, 1.386, 0.128], [0.07, 6.207, 4.27], [5.91, 8.017, 5.733], [9.336, 2.363, 8.905], [3.134, 8.99, 1.885], [7.404, 1.336, 6.767], [1.699, 6.875, 2.669], [9.474, 8.382, 2.651], [0.372, 9.469, 9.901], [4.803, 9.494, 9.524], [7.08, 8.443, 0.833], [8.686, 0.752, 1.43], [4.169, 6.524, 2.018], [2.551, 1.907, 5.158], [2.974, 5.276, 4.417], [3.483, 1.745, 2.55], [3.412, 7.7, 6.2], [6.302, 5.63, 0.117], [4.784, 0.242, 6.878], [0.503, 3.246, 6.617], [5.431, 4.111, 2.338], [5.73, 0.755, 1.815], [6.604, 3.494, 7.379], [7.804, 6.368, 6.968], [5.382, 2.344, 4.797]], "Si": [[0.567, 7.672, 3.647], [0.438, 3.542, 8.173], [5.729, 4.232, 0.614], [7.209, 7.921, 6.651], [2.92, 7.443, 1.618], [3.456, 3.729, 8.419], [4.526, 8.871, 5.806], [6.398, 9.244, 9.46]]}}, "structure_relaxed_by_dft": {"cubic_cell_side_angstrom": 9.912, "positions_angstrom": {"Al": [[6.43, 3.333, 3.735], [4.093, 0.428, 1.38], [2.513, 2.621, 1.387], [3.948, 5.065, 2.859], [6.808, 4.908, 6.332], [3.739, 0.62, 8.439], [8.706, 0.504, 5.868], [1.453, 5.081, 3.418], [3.726, 5.876, 5.963], [1.364, 8.838, 6.533], [9.237, 6.547, 8.278], [8.677, 5.15, 3.689], [7.082, 1.584, 1.309], [8.955, 8.804, 1.064], [9.424, 2.267, 2.908], [0.959, 1.878, 5.654], [7.456, 6.625, 0.943], [1.525, 8.384, 9.084], [5.631, 1.949, 6.558], [7.536, 2.301, 8.411], [3.846, 1.382, 4.205], [0.062, 1.243, 0.282]], "O": [[8.919, 7.133, 0.013], [9.486, 1.47, 4.506], [3.332, 4.952, 7.407], [4.227, 9.62, 4.44], [9.618, 4.901, 8.48], [2.406, 9.442, 7.964], [4.266, 3.975, 9.843], [4.179, 2.358, 7.774], [0.793, 2.183, 1.554], [0.409, 0.478, 6.632], [7.134, 0.805, 9.365], [7.66, 2.611, 2.724], [1.907, 3.378, 8.906], [0.056, 3.947, 3.355], [2.31, 7.21, 0.13], [5.341, 5.406, 5.641], [8.364, 8.725, 5.893], [7.836, 5.874, 2.416], [2.516, 4.249, 2.161], [7.526, 4.339, 4.772], [0.6, 7.65, 7.706], [6.804, 3.056, 0.215], [1.188, 8.534, 4.828], [6.855, 8.419, 8.155], [3.105, 1.37, 0.128], [0.079, 6.21, 4.274], [5.924, 8.018, 5.723], [9.358, 2.351, 8.886], [3.108, 8.995, 1.855], [7.4, 1.326, 6.767], [1.702, 6.876, 2.674], [9.471, 8.383, 2.659], [0.372, 9.46, 9.902], [4.805, 9.502, 9.539], [7.085, 8.462, 0.833], [8.688, 0.769, 1.44], [4.174, 6.535, 2.007], [2.558, 1.911, 5.181], [2.984, 5.268, 4.405], [3.451, 1.724, 2.558], [3.43, 7.684, 6.179], [6.306, 5.639, 0.125], [4.782, 0.224, 6.874], [0.497, 3.259, 6.6], [5.419, 4.109, 2.342], [5.713, 0.786, 1.844], [6.6, 3.495, 7.396], [7.791, 6.379, 6.991], [5.37, 2.342, 4.8]], "Si": [[0.574, 7.675, 3.651], [0.447, 3.547, 8.157], [5.736, 4.241, 0.616], [7.213, 7.935, 6.652], [2.911, 7.447, 1.606], [3.467, 3.733, 8.406], [4.533, 8.853, 5.793], [6.4, 9.258, 9.458]]}}, "run_times": ["a learned potential's quench at 7 K/ps in LAMMPS, 4 melts to a run, 4 runs (397 to 400 atoms): 3,901 to 3,987 s each on 4 vCPUs (AMD EPYC).", "a learned potential's quench of 6 small cells in LAMMPS (79 atoms): 285 s on 4 vCPUs (AMD EPYC).", "r²SCAN relaxation, 6 runs (79 to 84 atoms): 10 to 56 s each on 16 vCPUs (AMD EPYC).", "r²SCAN single point, 6 runs (79 to 84 atoms): 5 to 10 s each on 16 vCPUs (AMD EPYC, Intel Xeon).", "HSE06 single point, 6 runs (79 to 84 atoms): 12 to 25 s each on 16 vCPUs (AMD EPYC, Intel Xeon)."]}